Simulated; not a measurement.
{"title": "C dissolved in WSi₂, between its sites and at its vacancies", "series": ["C in silicides, at vacancies", "C in silicides, between the sites", "Light impurities in WSi₂, at Si vacancies", "Light impurities in WSi₂, at W vacancies", "Light impurities in WSi₂, between the sites"], "method": "Plane-wave PAW DFT in VASP 6.6.1, in a neutral periodic cell of the ideal crystal, of fixed size, with no spin–orbit coupling. The supercells have no spin, though PBEsol tested the guest's main structures for a moment. The learned potentials PET-OMat-S 1.0 and PET-MAD-S 1.6 proposed structures and shaped the optimiser's steps, and give none of the values. r²SCAN relaxed them with quicker settings: a coarse 2×2×2 k-mesh, a smearing of 0.2 eV, a cutoff of 400 eV, and softer PAW datasets, some with fewer semicore shells. Those also gave the guest's force constants, by central differences with the host held still. Its final energies are single points at 500 eV, with the recommended or harder datasets, on a 4×4×4 mesh in the coarse mesh's density (Harris's energy), extrapolated from a smearing of 0.1 eV to none. For those each structure was given any symmetry that it had within 0.1 Å, and stretched to those datasets' lattice, which was relaxed at 800 eV. r²SCAN+rVV10, PBEsol and RPBE gave single points at those structures on the coarse mesh, stretched to each one's own lattice (for r²SCAN+rVV10 only to first order, by the pressure), and take r²SCAN's correction for the mesh and its force constants. Each relaxed its own gases and elements.", "search": "Each potential relaxed the guest from starts all over the crystal and within 2.8 Å of each vacancy, and shook the lowest forms. Forms with a neighbour of another element in the vacancy, and the guest at that neighbour's site, were also sought. r²SCAN screened the unlike low ones by single points, and relaxed the likeliest. A lower form can be missed, and the guest meets no other defect or guest. Twenty random cases were searched again, harder and from another seed but with the same potentials. They gave no lower interstitial, and one trap that was 0.04 eV lower. ", "definitions": "A solution energy is that of putting one guest atom in the crystal, in the lowest form found, and is positive where that costs energy. It's static unless it has the zero-point energies, of the guest and the gas alone. At a vacancy the guest may take the empty site or lie beside it, and the removed atom joins its own pure element (diamond-cubic Si; body-centred cubic W), so those energies are lower in a crystal that is poor in that element, and the sites are not for one equilibrium. A binding energy is that gained when an interstitial guest meets a vacancy that is already there. A solubility is the guests per host atom in equilibrium with 1 bar of each named gas, for an ideal gas and guests that don't meet. Above about −2 it only says how far the guest's activity must fall for the solution to be dilute, and any compound that the guest forms with the host would cap it. Values at a temperature count the guest's own harmonic vibrations and its equivalent places, but not the host's vibrations, expansion, melting or changes of phase, which can be worth a decade or two. A relaxation volume is the defect's swelling of the crystal at a fixed shape: the rise in the cell's pressure times its volume, over the bulk modulus for an even scaling of the perfect crystal. A free crystal's can differ much where the crystal is anisotropic or its atoms shift under pressure, and a small one even in sign. The strain energy is roughly what the even swelling would release, and hasn't been taken off.", "known_errors": "We found no sound measurement for this sort of guest and host, so these values are unchecked. In tests, a still finer mesh moved solution and binding energies by up to 0.07 eV (6%) in eight cases, harder datasets at 600 eV by up to 0.04 eV (1%) in six, and a self-consistent density moved five solution energies by up to 0.03 eV (1%). Seventeen metals' vacancies were within 3% of a second program's. The fine mesh's own correction can be 0.6 eV (20 to 60%), so the other methods, which borrow it, aren't wholly independent. The cell's size wasn't tested. Relaxation volumes come from the coarse mesh, and were up to 12% off for five interstitials, and probably about 20% for copper's vacancy, though one doubtful test gave 50%.", "doubts": ["Some of these results are doubtful; see the notes after them."], "host": {"name": "WSi₂", "structure": "tetragonal MoSi₂ type", "space_group": "I4/mmm (139)", "r²SCAN lattice constants, Å": [3.213, 3.213, 7.805], "r²SCAN bulk modulus, under a uniform stretch with no relaxation, GPa": 238, "supercell": "192 sites, about 15 Å or more from their images", "formation energy, eV per atom": {"r²SCAN": -0.3, "r²SCAN+rVV10": -0.33, "PBEsol": -0.45, "RPBE": -0.31}, "r²SCAN mean Bader charges, e": {"W": 0.08, "Si": -0.04}}, "forms": {"as an interstitial": {"solution energy, eV": {"from diamond": {"static": {"r²SCAN": 4.76, "r²SCAN+rVV10": 4.79, "PBEsol": 4.47, "RPBE": 4.31}}, "from CH₄, leaving H₂": {"static": {"r²SCAN": 6.1, "r²SCAN+rVV10": 6.01, "PBEsol": 5.76, "RPBE": 5.76}, "with zero-point energies": {"r²SCAN": 5.56, "r²SCAN+rVV10": 5.47, "PBEsol": 5.24, "RPBE": 5.24}}}, "agreement": "r²SCAN, r²SCAN+rVV10, PBEsol and RPBE put the static solution energy from diamond from 4.31 to 4.79 eV, a spread of 10% of r²SCAN's value.", "log₁₀ of the solubility in this form": {"under CH₄ and H₂": {"100 °C": {"r²SCAN": -71.6, "r²SCAN+rVV10": -70.4, "PBEsol": -67.2, "RPBE": -67.3}, "400 °C": {"r²SCAN": -37.2, "r²SCAN+rVV10": -36.5, "PBEsol": -34.8, "RPBE": -34.8}, "800 °C": {"r²SCAN": -21.0, "r²SCAN+rVV10": -20.5, "PBEsol": -19.5, "RPBE": -19.5}}}, "r²SCAN's lowest form": {"form": "The guest lies 1.63 Å from the nearest site, which is one of Si.", "guest's nearest atoms' distances, Å": {"Si": [1.83, 1.83, 1.95], "W": [2.01, 2.2]}, "guest's Bader charge, e": -2.51, "guest's Bader volume, Å³": 11.3, "quanta of the guest's vibrations, meV": [67, 83, 97], "relaxation volume, Å³": 9.8, "strain energy of the fixed cell, eV": 0.03, "atoms around the guest (x y z from it, Å)": "Si 1.79 -0.31 -0.22; Si -1.79 -0.31 -0.22; Si 0.00 1.28 -1.47; W 0.00 1.47 1.37; W 0.00 -1.83 1.21; Si 0.00 -1.93 -1.54; Si 1.65 -0.24 2.51; Si -1.65 -0.24 2.51; W 1.64 -0.31 -2.78; W -1.64 -0.31 -2.78; Si 1.59 2.94 -0.10; Si -1.59 2.94 -0.10"}, "other low forms": [{"static energy over that form, eV": {"r²SCAN": 0.02, "r²SCAN+rVV10": 0.03, "PBEsol": 0.08, "RPBE": 0.05}, "in r²SCAN": {"form": "The guest lies 1.61 Å from the nearest site, which is one of W.", "guest's nearest atoms' distances, Å": {"W": [1.89, 1.89], "Si": [2.13, 2.13, 2.13, 2.13]}, "guest's Bader charge, e": -2.07, "guest's Bader volume, Å³": 10.6, "quanta of the guest's vibrations, meV": [40, 57, 136], "relaxation volume, Å³": 12.1, "strain energy of the fixed cell, eV": 0.04, "atoms around the guest (x y z from it, Å)": "W 1.89 0.00 0.00; W -1.89 0.00 0.00; Si 0.00 -1.69 -1.30; Si 0.00 1.69 -1.30; Si 0.00 -1.69 1.30; Si 0.00 1.69 1.30; Si 1.68 0.00 -2.63; Si 1.68 0.00 2.63; Si -1.68 0.00 2.63; Si -1.68 0.00 -2.63"}}]}, "at the Si vacancy": {"lone vacancy's formation energy, eV": {"r²SCAN": 1.92, "r²SCAN+rVV10": 2.06, "PBEsol": 2.23, "RPBE": 1.74}, "solution energy, with the making of the vacancy, eV": {"from diamond": {"static": {"r²SCAN": 3.76, "r²SCAN+rVV10": 3.81, "PBEsol": 3.8, "RPBE": 3.53}}, "from CH₄, leaving H₂": {"static": {"r²SCAN": 5.1, "r²SCAN+rVV10": 5.03, "PBEsol": 5.1, "RPBE": 4.97}, "with zero-point energies": {"r²SCAN": 4.5, "r²SCAN+rVV10": 4.43, "PBEsol": 4.51, "RPBE": 4.39}}}, "binding energy, eV": {"static": {"r²SCAN": 2.92, "r²SCAN+rVV10": 3.04, "PBEsol": 2.9, "RPBE": 2.53}, "with zero-point energies": {"r²SCAN": 2.98, "r²SCAN+rVV10": 3.09, "PBEsol": 2.96, "RPBE": 2.59}}, "agreement": "r²SCAN, r²SCAN+rVV10, PBEsol and RPBE put the static binding energy from 2.53 to 3.04 eV, a spread of 17% of r²SCAN's value.", "log₁₀ of the vacancies per host atom that would trap half of the guests": {"100 °C": {"r²SCAN": -40.0, "r²SCAN+rVV10": -41.6, "PBEsol": -39.8, "RPBE": -34.8}, "400 °C": {"r²SCAN": -22.2, "r²SCAN+rVV10": -23.1, "PBEsol": -22.1, "RPBE": -19.3}, "800 °C": {"r²SCAN": -14.0, "r²SCAN+rVV10": -14.5, "PBEsol": -14.0, "RPBE": -12.2}}, "in r²SCAN": {"form": "The guest is on a site of Si, 0.56 Å from its centre.", "guest's nearest atoms' distances, Å": {"Si": [2.09], "W": [2.33, 2.33, 2.33, 2.33]}, "guest's Bader charge, e": -1.29, "guest's Bader volume, Å³": 11.4, "quanta of the guest's vibrations, meV": [38, 47, 47], "relaxation volume, Å³": -3.5, "strain energy of the fixed cell, eV": 0.0, "atoms around the guest (x y z from it, Å)": "Si 0.00 0.00 2.09; W 1.56 -1.56 0.72; W 1.56 1.56 0.72; W -1.56 -1.56 0.72; W -1.56 1.56 0.72; Si 1.56 -1.56 -1.88; Si 1.56 1.56 -1.88; Si -1.56 1.56 -1.88; Si -1.56 -1.56 -1.88; W 0.00 0.00 -3.24; Si 0.00 3.20 -0.57; Si 0.00 -3.20 -0.57; Si 3.20 0.00 -0.57; Si -3.20 0.00 -0.57"}}, "at the W vacancy": {"lone vacancy's formation energy, eV": {"r²SCAN": 3.23, "r²SCAN+rVV10": 3.31, "PBEsol": 3.13, "RPBE": 2.85}, "solution energy, with the making of the vacancy, eV": {"from diamond": {"static": {"r²SCAN": 6.01, "r²SCAN+rVV10": 6.09, "PBEsol": 5.92, "RPBE": 5.54}}, "from CH₄, leaving H₂": {"static": {"r²SCAN": 7.36, "r²SCAN+rVV10": 7.31, "PBEsol": 7.21, "RPBE": 6.98}, "with zero-point energies": {"r²SCAN": 6.81, "r²SCAN+rVV10": 6.76, "PBEsol": 6.67, "RPBE": 6.45}}}, "binding energy, eV": {"static": {"r²SCAN": 1.97, "r²SCAN+rVV10": 2.01, "PBEsol": 1.69, "RPBE": 1.63}, "with zero-point energies": {"r²SCAN": 1.98, "r²SCAN+rVV10": 2.02, "PBEsol": 1.69, "RPBE": 1.64}}, "agreement": "r²SCAN, r²SCAN+rVV10, PBEsol and RPBE put the static binding energy from 1.63 to 2.01 eV, a spread of 19% of r²SCAN's value.", "log₁₀ of the vacancies per host atom that would trap half of the guests": {"100 °C": {"r²SCAN": -26.5, "r²SCAN+rVV10": -27.1, "PBEsol": -22.8, "RPBE": -21.9}, "400 °C": {"r²SCAN": -14.6, "r²SCAN+rVV10": -14.9, "PBEsol": -12.6, "RPBE": -12.1}, "800 °C": {"r²SCAN": -9.1, "r²SCAN+rVV10": -9.3, "PBEsol": -7.8, "RPBE": -7.5}}, "in r²SCAN": {"form": "The guest lies 1.18 Å from the nearest site, which is one of W. Site with no atom of its own within 0.7 Å: W (1.2 Å from the guest).", "guest's nearest atoms' distances, Å": {"Si": [1.78, 1.98, 1.98, 1.98, 1.98]}, "guest's Bader charge, e": -2.87, "guest's Bader volume, Å³": 13.9, "quanta of the guest's vibrations, meV": [69, 69, 92], "relaxation volume, Å³": 1.3, "strain energy of the fixed cell, eV": 0.0, "atoms around the guest (x y z from it, Å)": "Si 0.00 0.00 1.78; Si 1.40 1.40 0.01; Si 1.40 -1.40 0.01; Si -1.40 -1.40 0.01; Si -1.40 1.40 0.01; Si 1.58 -1.58 -2.45; Si 1.58 1.58 -2.45; Si -1.58 1.58 -2.45; Si -1.58 -1.58 -2.45; W 0.00 3.24 -1.20; W 0.00 -3.24 -1.20; W 3.24 0.00 -1.20; W -3.24 0.00 -1.20; Si 0.00 -3.18 1.42; Si 0.00 3.18 1.42; Si 3.18 0.00 1.42; Si -3.18 0.00 1.42"}}}, "notes_on_the_results": {"doubts": ["Vacancies' energies converge slowly with the cell's size in MoSi₂ and WSi₂. "]}, "run_times": ["a perfect crystal, relaxed in r²SCAN in VASP, 5 runs (1 to 3 atoms): 68 to 657 s each on 32 vCPUs (AMD EPYC, Intel Xeon).", "a perfect crystal, relaxed in PBEsol in VASP, 4 runs (1 to 3 atoms): 35 to 256 s each on 32 vCPUs (AMD EPYC).", "a perfect crystal, relaxed in RPBE in VASP, 4 runs (1 to 3 atoms): 33 to 394 s each on 32 vCPUs (AMD EPYC, Intel Xeon).", "a perfect crystal, relaxed in r²SCAN+rVV10 in VASP, 4 runs (1 to 3 atoms): 68 to 430 s each on 32 vCPUs (AMD EPYC).", "a reference gas, relaxed in r²SCAN in VASP, with its vibrations, 2 runs (2 to 5 atoms): 197 to 443 s each on 16 vCPUs (AMD EPYC).", "a reference gas, relaxed in PBEsol in VASP, with its vibrations, 2 runs (2 to 5 atoms): 195 to 223 s each on 16 vCPUs (AMD EPYC).", "a reference gas, relaxed in RPBE in VASP, with its vibrations, 2 runs (2 to 5 atoms): 90 to 269 s each on 16 vCPUs (AMD EPYC, Intel Xeon).", "a reference gas, relaxed in r²SCAN+rVV10 in VASP, with its vibrations, 2 runs (2 to 5 atoms): 550 to 2,214 s each on 16 vCPUs (AMD EPYC).", "single points in r²SCAN and r²SCAN+rVV10 in VASP, with Bader charges by critic2, and r²SCAN's levels on the fine mesh, 9 runs (191 to 193 atoms): 5,156 to 10,489 s each on 32 vCPUs (AMD EPYC, Intel Xeon).", "a PBEsol single point in VASP, on the coarse mesh, 9 runs (191 to 193 atoms): 1,287 to 2,949 s each on 16 vCPUs (AMD EPYC, Intel Xeon).", "a RPBE single point in VASP, on the coarse mesh, 9 runs (191 to 193 atoms): 1,677 to 3,110 s each on 16 vCPUs (AMD EPYC, Intel Xeon).", "a search for forms and paths with the learned potential PET-OMat-S 1.0, which only proposes structures (193 atoms): 998 s on 8 vCPUs (Intel Xeon).", "a search for forms and paths with the learned potential PET-MAD-S 1.6, which only proposes structures (193 atoms): 2,292 s on 8 vCPUs (AMD EPYC).", "the choice of the next runs, with any further paths from the learned potential PET-OMat-S 1.0, 6 runs: 3 to 243 s each on 4 vCPUs (AMD EPYC, Intel Xeon).", "a r²SCAN single point in VASP, to screen a proposed structure, 34 runs (191 to 193 atoms): 1,092 to 3,064 s each on 16 vCPUs (AMD EPYC, Intel Xeon).", "a r²SCAN relaxation in VASP, with the guest's force constants, 6 runs (192 to 193 atoms): 5,790 to 10,095 s each on 32 vCPUs (AMD EPYC, Intel Xeon).", "a r²SCAN search for a saddle in VASP, with the guest's force constants and a descent to its ends, 3 runs (193 atoms): 4,456 to 35,561 s each on 32 vCPUs (AMD EPYC, Intel Xeon).", "PBEsol single points in VASP, with and without spin, 4 runs (192 to 193 atoms): 2,885 to 6,199 s each on 16 vCPUs (AMD EPYC, Intel Xeon).", "a search for single sites' forms with the learned potential PET-MAD-S 1.6, which only proposes structures, 2 runs (191 atoms): 681 to 781 s each on 4 vCPUs (AMD EPYC).", "a search for single sites' forms with the learned potential PET-OMat-S 1.0, which only proposes structures, 2 runs (191 atoms): 426 to 678 s each on 4 vCPUs (AMD EPYC).", "a r²SCAN relaxation in VASP, 2 runs (191 atoms): 2,045 to 2,592 s each on 32 vCPUs (AMD EPYC).", "a search for the guest's forms at a vacancy with the learned potential PET-OMat-S 1.0, which only proposes structures, 4 runs (192 atoms): 233 to 263 s each on 8 vCPUs (AMD EPYC, Intel Xeon).", "a search for the guest's forms at a vacancy with the learned potential PET-MAD-S 1.6, which only proposes structures, 2 runs (192 atoms): 342 to 350 s each on 8 vCPUs (AMD EPYC)."]}